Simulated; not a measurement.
{"formula": "Ca2Cu2ZrS5", "space_group": "C2/m", "property": "elastic stiffness", "method": {"name": "r²SCAN, from the stresses under strains of about 1% with the atoms relaxed, at 0 K", "program": "dft", "known_error": "In our tests of r²SCAN on semiconductors and insulators without moments, the bulk modulus was typically 6% from the measured one (167 crystals), and the shear modulus 4%, mostly too high (57). The strained cells have tetrahedra with Blöchl's correction."}, "notes": ["The constants are the independent ones, in Voigt's notation, with x along a and y in the plane of a and b.", "The first three moduli are a polycrystal's, as Hill's means of Reuss's and Voigt's bounds, and they give the sound speeds and the Debye temperature. The hydrostatic bulk modulus is a single crystal's, in the limit of zero pressure. The minimum conductivity is Cahill's estimate of what vibrations alone would carry in the same solid fully disordered, at high temperature, and isn't the crystal's.", "An elastically stable crystal can still have unstable vibrations.", "The remaining notes are on the crystal's structure and ground state.", "r²SCAN puts Cu's and Ag's filled d levels too high, so such a compound's gap is typically 0.6 to 1.1 eV too narrow, and can close."], "values": {"bulk_modulus_GPa": 63.4, "shear_modulus_GPa": 32.2, "young_modulus_GPa": 82.5, "poisson_ratio": 0.28, "elastically_stable": true, "elastic_constants_GPa": {"C11": 111, "C12": 42.6, "C13": 45.8, "C22": 160, "C23": 33.1, "C33": 84.4, "C44": 28.6, "C55": 25.1, "C66": 43.4, "C15": -0.8, "C25": 0.1, "C35": -14.6, "C46": 7.5}, "density_g_per_cm3": 3.93, "hydrostatic_bulk_modulus_GPa": 60.3, "bulk_modulus_bounds_GPa": [60.3, 66.5], "shear_modulus_bounds_GPa": [29.3, 35.0], "universal_anisotropy_index": 1.1, "bulk_over_shear_modulus": 1.97, "young_moduli_along_x_y_z_GPa": [80.0, 140, 55.6], "linear_compressibilities_along_x_y_z_per_TPa": [3.93, 3.25, 9.41], "longitudinal_sound_speed_km_per_s": 5.2, "transverse_sound_speed_km_per_s": 2.86, "mean_sound_speed_km_per_s": 3.19, "debye_temperature_K": 353, "minimum_lattice_thermal_conductivity_W_per_m_K": 0.84}, "structure": {"cell": {"a": 12.559, "b": 3.772, "c": 9.126, "beta": 116.22}, "sites": [["Ca", "4i", 0.1669, 0, 0.7043], ["Cu", "4i", 0.4376, 0, 0.7042], ["Zr", "2a", 0, 0, 0], ["S", "2d", 0, 0.5, 0.5], ["S", "4i", 0.1658, 0, 0.2961], ["S", "4i", 0.3827, 0, 0.0649]], "relaxed_in": "r²SCAN", "starting_structure": "a guess, made by putting other elements into a structure that a learned potential had relaxed, and scaling its cell"}, "ground_state": {"method": "r²SCAN", "program": "dft", "energy_above_hull_meV_per_atom": 11, "magnetic_order": "none"}, "run_times": {"this_property": ["r²SCAN relaxation in a fixed cell for the elastic constants, 8 runs (10 atoms, 15×15×15 k-mesh): from 64 s to 2.4 min (both of those: 4 steps) on 16 vCPUs (AMD EPYC), summing to 14 min."]}}